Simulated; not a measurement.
{"series": "Wet etching by ClO⁻, as an oxidant, with 3 further water molecules: Si–Si bonds of a centre with F in cages cut from silicon", "what_changes": "the site", "about": "These values are gathered from the members' own records, and the series may have further members that aren't given here. A pair of members is compared in the methods that have both. The methods disagree on it if two put it in opposite orders, each by more than any stated margin, and it's otherwise too close to tell if one is within that margin. Signs are counted likewise. A percentage is null where the mean size is within the margin. Agreement between methods doesn't show that they're right.", "quantities": [{"quantity": "the free-energy barrier at 25 °C, in kJ/mol, as the largest rise from the separate reactants, their complex or an intermediate", "methods_and_checks": ["Each cluster is a free molecule, whose name gives the bond that breaks after a dash, or as atoms 1 and 2 of its SMILES, and one step's rate isn't a film's etch rate. The functionals' values are def2-TZVPD single points by PySCF 2.15.1, in SMD water unless another continuum is named, on B3LYP-D4's structures, which a learned potential proposed, and with B3LYP-D4's vibrations. Any CCSD(T) is Psi4 1.11's DLPNO, with MP2's correction to the basis limit and ωB97M-V's solvation. The separate reactants are the cluster alone, and the etchant with its waters, each at 1 mol/L but for water, which is pure. Every method's barrier is along the path whose top is the lowest found by ωB97M-V, though it may start from a minimum beside that path, and every method's highest free energy is on that same path, which needn't be the lowest by the other methods. These calculations missed their check against measurements. ωB97M-V's barriers are 13 kJ/mol (17%) off on average for molecules in water, and order 49 of 53 clearly different pairs rightly, but its differences are about as far off as the measured ones are large. Against films' etch rates it's 27 kJ/mol (30%) off for Si, Ge and their compounds, and 44 (54%) too low for metals' oxides. It orders only 24 of 35 clear pairs of films rightly, and wrongly makes nitride faster than silica in dilute HF, and Ge slower than Si in H₂O₂.", "The products' complex is the lowest oxidised form that was found, which may lie further steps beyond the last saddle.", "The search sought only the transfer of the oxidant's O, and not of its Cl, which may be much faster."], "members": [{"member": "SiF–Si at a corner of a ten-atom cage cut from silicon and capped with H, as on a (111) face", "note": "Oxidation in several steps. Its record lists a doubt.", "ωB97M-V": 40.9, "PBE0-D3(BJ)": 45.7, "r²SCAN-D4": 42.7, "LC-ωPBE-D3(BJ)": 52.4, "ωB97M-V in C-PCM": 41.0}, {"member": "SiF₂–Si on an edge of a ten-atom cage cut from silicon and capped with H, as on a (100) face", "note": "Oxidation in one step. Its record lists a doubt.", "ωB97M-V": 32.7, "PBE0-D3(BJ)": 44.5, "r²SCAN-D4": 34.8, "LC-ωPBE-D3(BJ)": 42.8, "ωB97M-V in C-PCM": 38.3}], "agreement": {"margin": 4.0, "all methods": {"on_each_member's_sign": {"agree": 2, "disagree": 0}, "on_each_pair's_order": {"agree": 0, "disagree": 0, "too_close_to_tell": 1}}, "PBE0-D3(BJ) against ωB97M-V": {"on_each_member's_sign": {"agree": 2, "disagree": 0}, "on_each_pair's_order": {"agree": 0, "disagree": 0, "too_close_to_tell": 1}, "mean_difference": 8.3, "mean_absolute_difference_as_percent_of_the_mean_size": 22.6, "mean_absolute_difference_in_changes_between_members_as_percent_of_their_mean_size": 85.4}, "r²SCAN-D4 against ωB97M-V": {"on_each_member's_sign": {"agree": 2, "disagree": 0}, "on_each_pair's_order": {"agree": 1, "disagree": 0}, "mean_difference": 1.95, "mean_absolute_difference_as_percent_of_the_mean_size": 5.3, "mean_absolute_difference_in_changes_between_members_as_percent_of_their_mean_size": 3.7}, "LC-ωPBE-D3(BJ) against ωB97M-V": {"on_each_member's_sign": {"agree": 2, "disagree": 0}, "on_each_pair's_order": {"agree": 1, "disagree": 0}, "mean_difference": 10.8, "mean_absolute_difference_as_percent_of_the_mean_size": 29.3, "mean_absolute_difference_in_changes_between_members_as_percent_of_their_mean_size": 17.1}, "ωB97M-V in C-PCM against ωB97M-V": {"on_each_member's_sign": {"agree": 2, "disagree": 0}, "on_each_pair's_order": {"agree": 0, "disagree": 0, "too_close_to_tell": 1}, "mean_difference": 2.85, "mean_absolute_difference_as_percent_of_the_mean_size": 7.7, "mean_absolute_difference_in_changes_between_members_as_percent_of_their_mean_size": 67.1}}}, {"quantity": "the path's highest free energy above the separate reactants at 25 °C, in kJ/mol", "methods_and_checks": ["Each cluster is a free molecule, whose name gives the bond that breaks after a dash, or as atoms 1 and 2 of its SMILES, and one step's rate isn't a film's etch rate. The functionals' values are def2-TZVPD single points by PySCF 2.15.1, in SMD water unless another continuum is named, on B3LYP-D4's structures, which a learned potential proposed, and with B3LYP-D4's vibrations. Any CCSD(T) is Psi4 1.11's DLPNO, with MP2's correction to the basis limit and ωB97M-V's solvation. The separate reactants are the cluster alone, and the etchant with its waters, each at 1 mol/L but for water, which is pure. Every method's barrier is along the path whose top is the lowest found by ωB97M-V, though it may start from a minimum beside that path, and every method's highest free energy is on that same path, which needn't be the lowest by the other methods. These calculations missed their check against measurements. ωB97M-V's barriers are 13 kJ/mol (17%) off on average for molecules in water, and order 49 of 53 clearly different pairs rightly, but its differences are about as far off as the measured ones are large. Against films' etch rates it's 27 kJ/mol (30%) off for Si, Ge and their compounds, and 44 (54%) too low for metals' oxides. It orders only 24 of 35 clear pairs of films rightly, and wrongly makes nitride faster than silica in dilute HF, and Ge slower than Si in H₂O₂.", "The products' complex is the lowest oxidised form that was found, which may lie further steps beyond the last saddle.", "The search sought only the transfer of the oxidant's O, and not of its Cl, which may be much faster."], "members": [{"member": "SiF–Si at a corner of a ten-atom cage cut from silicon and capped with H, as on a (111) face", "ωB97M-V": 40.9, "PBE0-D3(BJ)": 45.7, "r²SCAN-D4": 42.7, "LC-ωPBE-D3(BJ)": 52.4, "ωB97M-V in C-PCM": 41.0}, {"member": "SiF₂–Si on an edge of a ten-atom cage cut from silicon and capped with H, as on a (100) face", "ωB97M-V": 32.7, "PBE0-D3(BJ)": 44.5, "r²SCAN-D4": 34.8, "LC-ωPBE-D3(BJ)": 42.8, "ωB97M-V in C-PCM": 38.3}], "agreement": {"margin": 4.0, "all methods": {"on_each_member's_sign": {"agree": 2, "disagree": 0}, "on_each_pair's_order": {"agree": 0, "disagree": 0, "too_close_to_tell": 1}}, "PBE0-D3(BJ) against ωB97M-V": {"on_each_member's_sign": {"agree": 2, "disagree": 0}, "on_each_pair's_order": {"agree": 0, "disagree": 0, "too_close_to_tell": 1}, "mean_difference": 8.3, "mean_absolute_difference_as_percent_of_the_mean_size": 22.6, "mean_absolute_difference_in_changes_between_members_as_percent_of_their_mean_size": 85.4}, "r²SCAN-D4 against ωB97M-V": {"on_each_member's_sign": {"agree": 2, "disagree": 0}, "on_each_pair's_order": {"agree": 1, "disagree": 0}, "mean_difference": 1.95, "mean_absolute_difference_as_percent_of_the_mean_size": 5.3, "mean_absolute_difference_in_changes_between_members_as_percent_of_their_mean_size": 3.7}, "LC-ωPBE-D3(BJ) against ωB97M-V": {"on_each_member's_sign": {"agree": 2, "disagree": 0}, "on_each_pair's_order": {"agree": 1, "disagree": 0}, "mean_difference": 10.8, "mean_absolute_difference_as_percent_of_the_mean_size": 29.3, "mean_absolute_difference_in_changes_between_members_as_percent_of_their_mean_size": 17.1}, "ωB97M-V in C-PCM against ωB97M-V": {"on_each_member's_sign": {"agree": 2, "disagree": 0}, "on_each_pair's_order": {"agree": 0, "disagree": 0, "too_close_to_tell": 1}, "mean_difference": 2.85, "mean_absolute_difference_as_percent_of_the_mean_size": 7.7, "mean_absolute_difference_in_changes_between_members_as_percent_of_their_mean_size": 67.1}}}]}